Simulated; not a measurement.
{"formula": "LiRu3O8", "space_group": "P2_1/c", "property": "Bader charges", "method": {"name": "r²SCAN, with Bader's analysis of the density", "program": "our DFT code", "known_error": "In our tests on over 100 crystals, our DFT code's and VASP's mean charges of an element differed by 0.01 e in the median, and by about 0.3 e at most, in perchlorates, where our DFT code's match a calculation with all the electrons."}, "notes": ["Sites are numbered by element in the order of the structure's list, and are given only where an element's atoms differ by 0.05 e or more.", "A Bader charge is not an oxidation state: in a salt it's usually smaller, and in an alloy it also counts how the atoms share the space.", "Our own script averages the atoms' charges, and gives any maximum of the density on a bond between two like atoms of a non-metal or metalloid to those atoms.", "The remaining notes are on the crystal's structure and ground state.", "r²SCAN can choose the wrong magnetic order, or give one to a crystal that really has none."], "caution": "The crystal's structure or ground state is in some doubt; see the notes after the results.", "structure": {"cell": {"a": 5.505, "b": 4.58, "c": 10.088, "beta": 95.94}, "sites": [["Li", "2a", 0, 0, 0], ["Ru", "2d", 0.5, 0, 0.5], ["Ru", "4e", 0.2383, 0.0056, 0.7554], ["O", "4e", 0.0104, 0.2107, 0.1797], ["O", "4e", 0.2391, 0.6733, 0.0833], ["O", "4e", 0.2854, 0.2109, 0.9166], ["O", "4e", 0.487, 0.7087, 0.8293]], "relaxed_in": "r²SCAN", "starting_structure": "a guess, made by putting other elements into another crystal's structure, and relaxing or resizing it with learned potentials"}, "values": {"mean_charges_e": {"Li": 0.91, "Ru": 2.15, "O": -0.92}, "charges_of_unlike_sites_e": {"O1": -0.9, "O2": -0.9, "O3": -0.91, "O4": -0.96}, "mean_basin_volumes_Å3": {"Li": 3.0, "Ru": 9.9, "O": 11.7}}, "ground_state": {"method": "r²SCAN", "program": "our DFT code", "energy_above_hull_meV_per_atom": 0, "magnetic_order": "antiferromagnetic"}, "notes_on_the_results": {"notes": ["The remaining notes are on the crystal's structure and ground state.", "Without a U, the gap in r²SCAN of a compound with moments on an open d shell can be several times too narrow.", "The ground state leaves out spin–orbit coupling, which is strong on Ru, and can change or remove the moments, and with them the order and any gap."]}, "run_times": {"this_property": ["Our DFT code, r²SCAN single point with Bader charges (48 atoms, 84 k-points, spin-polarised): 72 s on 16 vCPUs (AMD EPYC)."]}}